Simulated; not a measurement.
{"material": "R-3m Sr₃V₂O₈(01-12) on Fm-3m KCl(110)", "family": "junctions of semiconductors and insulators", "design": {"substrate": "KCl", "film": "Sr3V2O8", "fit": 1}, "method": "One abrupt interface between two stoichiometric slabs in vacuum, at 0 K, with the film strained to the substrate. Indices are on the axes of each space group's standard setting. Each crystal was relaxed beforehand in r²SCAN+rVV10 in VASP. The learned potential PET-MAD ranked its faces and endings, and with D3 chose the arrangement, and but for magnetic metals and some other magnets set the film's thinning and inner displacements and each slab's far face, which DFT holds as they are. r²SCAN+rVV10 in our DFT code (PAW, 480 eV, dipole correction) relaxed up to 6 Å on each side of the interface, and the same atoms of each slab alone, for up to three pairs of endings. The values are those of the pair with the highest work of separation less the cost of its two cuts, which is the potential's less what the bare slabs gain in DFT. Band edges are those of the unstrained bulk crystals in HSE06, plus any spin–orbit shift from r²SCAN in VASP, lined up by the atoms' potentials in each slab's middle, and followed to the interface along any field there.", "check_against_measurements": {"summary": "The valence offsets were compared with published measurements on 103 pairs, whatever face was measured, and the conduction offsets on 40, many of them derived from measured gaps. They were 0.91 and 0.93 eV off (root mean square). Half of the valence offsets were within 0.38 eV, but 19 missed by over 1 eV, and the worst by 3.9 eV. Sorted afterwards, those with a face that is said to be made neutral by a partly filled plane, or with a warning of a field, did no better than predicting no change, and those with a gap of over 6 eV were about 1.2 eV off. The work and the dipole are unchecked. About a fifth of the library was added after this comparison: most of its magnets, ordered alloys and semimetals, every crystal of over 24 atoms, and those with Pr, Nd or a noble gas.", "properties": {"valence offset": {"bar": "missed, with a mean error in a change of 0.92 eV, against a bar of 0.35 and 1.76 for predicting no change", "least_change_taken_as_resolved": "0.95 eV"}, "conduction offset": {"bar": "missed, with a mean error in a change of 0.70 eV, against a bar of 0.35 and 1.42 for predicting no change", "least_change_taken_as_resolved": "0.95 eV"}}}, "known_limit": "Our DFT code often warns that a k-mesh, which is shifted off Γ, lacks the crystal's symmetry. For 107 bulk crystals with that warning, the HSE06 gaps were within 0.1 eV of VASP's. Its effect on the slabs is untested.", "warnings": ["Nothing tests how far the two crystals would react in time, or whether this interface could be grown. Other faces, endings or oxygen contents can give very different values."], "caution": "Some of these results are doubtful; see the notes after them.", "substrate": {"formula": "KCl", "space_group": "Fm-3m", "lattice_lengths_A": [6.24, 6.24, 6.24], "face": "(110)", "cells_in_the_ending": 1, "outer_planes_before_relaxing": "KCl, KCl at 2.2 Å", "on_the_relaxed_bare_face": "each element's outermost atom lies at a depth of 0.0 Å for Cl and 0.1 Å for K", "hse06_gap_eV": 6.59, "r2scan_rvv10_gap_without_spin_orbit_coupling_eV": 5.81, "spin_orbit_coupling_included": false, "bare_ionisation_energy_eV": 7.14, "bare_electron_affinity_eV": 0.55}, "film": {"formula": "Sr3V2O8", "space_group": "R-3m", "lattice_lengths_A": [5.579, 5.579, 20.135], "face": "(01-12)", "cells_in_the_ending": 1, "outer_planes_before_relaxing": "SrO, O at 0.5 Å, V at 1.2 Å, SrO₂ at 1.9 Å", "on_the_relaxed_bare_face": "each element's outermost atom lies at a depth of 0.0 Å for O, 0.6 Å for Sr and 1.2 Å for V", "note": "The lattice lengths are the unstrained crystal's, and the bare levels the strained film's.", "hse06_gap_eV": 5.23, "r2scan_rvv10_gap_without_spin_orbit_coupling_eV": 4.06, "spin_orbit_coupling_included": true, "bare_ionisation_energy_eV": 7.14, "bare_electron_affinity_eV": 1.91}, "fit": "2 cells of Sr₃V₂O₈(01-12) on 3 of KCl(110), with [01-1-1] along [1-1-2], in 82.6 Å² and 184 atoms; the film is strained by +2.7% and −3.1% in the plane and +0.0% along its normal", "values": {"valence_offset_eV": -0.17, "conduction_offset_eV": -1.53, "work_of_separation_J_per_m2": 0.52, "shortest_distance_across_A": 2.62, "interface_dipole_eV": -0.17, "alignment": "staggered (type II), with the lower conduction edge in Sr₃V₂O₈ and the higher valence edge in KCl"}, "standard_errors": {}, "definitions": {"valence_offset_eV": "The film's valence edge less the substrate's.", "conduction_offset_eV": "The film's conduction edge less the substrate's.", "work_of_separation_J_per_m2": "The energy to part the interface into two relaxed slabs, with the film still strained.", "shortest_distance_across_A": "The shortest distance between an atom of the substrate and one of the film.", "interface_dipole_eV": "How far joining raises the film's levels against the substrate's, from where a common vacuum level puts them."}, "search": ["the learned potential PET-MAD, with D3's dispersion, relaxed 32 placings, and has a work of separation of 0.57 J/m² for this one", "KCl ends, before relaxing and in one cell of its face, in KCl, KCl at 2.2 Å", "Sr₃V₂O₈ ends, before relaxing and in one cell of its face, in SrO, O at 0.5 Å, V at 1.2 Å, SrO₂ at 1.9 Å"], "other_endings": [], "bonding": "shortest distance across 2.62 Å (O–K, the film's atom first); contacts within 1.17 times their covalent radii and 0.7 Å of both atoms' shortest: O–K 8.5 per nm² at 2.62–3.09 Å, Sr–Cl 3.6 per nm² at 2.93–2.97 Å, V–K 1.2 per nm² at 3.37 Å", "structure": {"cell_A": [[4.413, 6.24, 0.0], [-8.825, 6.24, 0.0], [0.0, 0.0, 56.0]], "symbols": "K Cl K Cl K Cl K Cl K Cl K Cl K Cl K Cl K Cl K Cl K Cl K Cl K Cl K Cl K Cl K Cl K Cl K Cl K Cl K Cl K Cl K Cl K Cl K Cl K Cl K Cl K Cl O Sr O V O O Sr O O V O Sr O O Sr O V O O Sr O O V O Sr O O Sr O V O O Sr O O V O Sr O O Sr O V O O Sr O O V O Sr O O Sr O V O O Sr O O V O Sr O O Sr O V O O Sr O O V O Sr O O Sr O V O O Sr O O V O Sr O O Sr O V O O Sr O O V O Sr O O Sr O V O O Sr O O V O Sr O O Sr O V O O Sr O O V O Sr O", "substrate_atoms": 54, "positions_from_the_learned_potential_A": [[-4.42, 6.24, 7.55], [-4.4, 9.36, 7.5], [-2.2, 9.36, 9.63], [-2.21, 6.24, 9.63], [-4.41, 6.24, 11.87], [-4.41, 9.36, 11.87], [-2.21, 9.36, 14.07], [-2.21, 6.24, 14.07], [-4.41, 6.24, 16.28], [-4.41, 9.36, 16.28], [-2.21, 9.36, 18.49], [-2.21, 6.24, 18.49], [-4.42, 6.26, 20.78], [-4.45, 9.37, 20.73], [-2.16, 9.38, 22.83], [-2.13, 6.28, 22.92], [-3.92, 6.3, 25.54], [-4.19, 9.4, 25.14], [4.41, 6.24, 7.55], [0.01, 3.12, 7.5], [-6.61, 9.36, 9.63], [-6.62, 6.24, 9.63], [-0.0, 0.0, 11.87], [-0.0, 3.12, 11.87], [2.21, 3.12, 14.07], [-6.62, 6.24, 14.07], [0.0, 0.0, 16.28], [-0.0, 3.12, 16.28], [2.21, 3.12, 18.49], [-6.62, 6.24, 18.49], [-8.8, 6.23, 20.75], [0.06, 3.1, 20.68], [2.17, 3.08, 23.1], [-6.59, 6.27, 23.02], [4.32, 6.18, 25.04], [-0.46, 2.87, 25.06], [-0.0, 6.24, 7.55], [-4.4, 3.12, 7.5], [-2.2, 3.12, 9.63], [2.2, 6.24, 9.63], [0.0, 6.24, 11.87], [-4.41, 3.12, 11.87], [-2.21, 3.12, 14.07], [2.21, 6.24, 14.07], [-0.0, 6.24, 16.28], [-4.41, 3.12, 16.28], [-2.21, 3.12, 18.49], [2.21, 6.24, 18.49], [0.0, 6.23, 20.69], [-0.02, 9.37, 20.58], [-2.23, 3.13, 22.66], [2.15, 6.19, 22.89], [0.0, 5.83, 25.17], [-4.3, 3.49, 24.75], [2.9, 5.98, 48.5], [0.61, 6.75, 47.9], [-0.17, 2.09, 47.8], [-0.63, 0.56, 47.3], [0.83, 4.82, 46.39], [-5.78, 9.29, 46.52], [-1.42, 3.55, 46.21], [-8.15, 5.78, 46.73], [2.68, 7.12, 46.0], [1.84, 3.75, 45.55], [0.85, 2.55, 44.82], [-3.76, 9.88, 44.5], [2.62, 4.68, 44.33], [-6.73, 5.86, 43.99], [-0.38, 0.69, 43.77], [-0.63, 4.97, 43.48], [-1.55, 3.72, 42.8], [-4.58, 11.16, 42.15], [2.02, 6.45, 42.17], [1.85, 3.84, 41.97], [-0.56, 2.76, 41.8], [-7.17, 7.46, 41.78], [0.82, 7.08, 41.15], [-0.07, 5.8, 40.44], [-0.34, 0.75, 40.19], [1.53, 8.09, 39.96], [1.19, 2.89, 39.64], [-1.36, 4.0, 39.41], [2.77, 5.19, 39.16], [1.9, 3.91, 38.45], [-1.13, 1.99, 37.79], [-7.77, 6.64, 37.82], [0.88, 7.15, 37.62], [-5.94, 9.2, 37.44], [0.69, 4.53, 37.43], [-0.15, 1.03, 36.79], [3.38, 5.99, 36.09], [-5.72, 7.18, 35.83], [0.57, 2.05, 35.6], [-4.19, 9.32, 35.28], [2.08, 4.19, 35.05], [-2.61, 2.27, 34.81], [0.93, 7.22, 34.1], [-6.51, 8.42, 33.44], [0.09, 3.71, 33.46], [-0.09, 1.1, 33.26], [1.92, 6.27, 33.09], [-4.69, 10.97, 33.08], [-1.11, 4.34, 32.44], [-1.98, 3.04, 31.76], [2.06, 4.24, 31.62], [-0.3, 5.29, 31.3], [3.77, 6.43, 30.92], [1.28, 7.48, 30.54], [0.97, 2.41, 30.36], [0.12, 1.09, 29.67], [1.64, 5.32, 29.37], [-4.82, 10.31, 28.52], [-5.58, 7.83, 28.82], [-7.59, 6.32, 28.87], [-1.11, 1.74, 28.7], [2.45, 4.7, 27.99], [1.57, 3.33, 27.63], [-2.52, 10.08, 27.47], [2.34, 5.88, 26.73], [-1.51, 9.1, 48.5], [-3.81, 9.87, 47.9], [-4.59, 5.21, 47.8], [-5.05, 3.68, 47.3], [-3.59, 7.94, 46.39], [-1.36, 6.17, 46.52], [-5.83, 6.67, 46.21], [-3.74, 2.66, 46.73], [-1.73, 10.24, 46.0], [-2.58, 6.87, 45.55], [-3.56, 5.67, 44.82], [0.66, 6.76, 44.5], [-1.79, 7.8, 44.33], [-2.32, 2.74, 43.99], [-4.79, 3.81, 43.77], [-5.04, 8.09, 43.48], [-5.96, 6.84, 42.8], [-0.17, 8.04, 42.15], [-2.39, 9.57, 42.17], [-2.57, 6.96, 41.97], [-4.97, 5.88, 41.8], [-2.76, 4.34, 41.78], [-3.59, 10.2, 41.15], [-4.48, 8.92, 40.44], [-4.75, 3.87, 40.19], [-2.88, 11.21, 39.96], [-3.23, 6.01, 39.64], [-5.77, 7.12, 39.41], [-1.64, 8.31, 39.16], [-2.52, 7.03, 38.45], [-5.55, 5.11, 37.79], [-3.36, 3.52, 37.82], [-3.53, 10.27, 37.62], [-1.53, 6.08, 37.44], [-3.72, 7.65, 37.43], [-4.56, 4.15, 36.79], [-1.03, 9.11, 36.09], [-1.3, 4.06, 35.83], [-3.85, 5.17, 35.6], [0.22, 6.2, 35.28], [-2.33, 7.31, 35.05], [-7.02, 5.39, 34.81], [-3.48, 10.34, 34.1], [-2.1, 5.3, 33.44], [-4.33, 6.83, 33.46], [-4.5, 4.22, 33.26], [-2.49, 9.39, 33.09], [-0.28, 7.85, 33.08], [-5.53, 7.46, 32.44], [-6.5, 6.19, 31.9], [-2.32, 7.29, 31.47], [-4.82, 8.45, 31.17], [-1.36, 9.74, 30.05], [-3.46, 10.71, 30.81], [-3.84, 5.45, 30.73], [-4.43, 4.45, 29.49], [-3.22, 7.81, 28.13], [-0.94, 6.84, 29.46], [-0.63, 4.2, 29.07], [-3.19, 3.36, 29.01], [-5.0, 5.32, 28.14], [-1.69, 7.03, 27.95], [-1.75, 5.5, 27.21], [-2.72, 2.19, 26.88], [-0.76, 8.09, 27.01]], "relaxed_positions_A": [[-4.42, 6.24, 7.55], [-4.4, 9.36, 7.5], [-2.2, 9.36, 9.63], [-2.21, 6.24, 9.63], [-4.41, 6.24, 11.87], [-4.41, 9.36, 11.87], [-2.21, 9.36, 14.07], [-2.21, 6.24, 14.07], [-4.41, 6.24, 16.28], [-4.41, 9.36, 16.28], [-2.21, 9.36, 18.49], [-2.21, 6.24, 18.49], [-4.42, 6.26, 20.78], [-4.46, 9.37, 20.74], [-2.17, 9.37, 22.82], [-2.14, 6.27, 22.91], [-3.93, 6.3, 25.52], [-4.19, 9.39, 25.14], [4.41, 6.24, 7.55], [0.01, 3.12, 7.5], [-6.61, 9.36, 9.63], [-6.62, 6.24, 9.63], [0.0, 0.0, 11.87], [0.0, 3.12, 11.87], [2.21, 3.12, 14.07], [-6.62, 6.24, 14.07], [0.0, 0.0, 16.28], [0.0, 3.12, 16.28], [2.21, 3.12, 18.49], [-6.62, 6.24, 18.49], [-8.8, 6.23, 20.74], [0.07, 3.1, 20.69], [2.17, 3.08, 23.09], [-6.57, 6.26, 23.09], [4.28, 6.17, 25.01], [-0.47, 2.86, 25.05], [-0.0, 6.24, 7.55], [-4.4, 3.12, 7.5], [-2.2, 3.12, 9.63], [2.2, 6.24, 9.63], [0.0, 6.24, 11.87], [-4.41, 3.12, 11.87], [-2.21, 3.12, 14.07], [2.21, 6.24, 14.07], [0.0, 6.24, 16.28], [-4.41, 3.12, 16.28], [-2.21, 3.12, 18.49], [2.21, 6.24, 18.49], [-0.01, 6.23, 20.67], [-0.03, 9.37, 20.58], [-2.24, 3.14, 22.65], [2.13, 6.2, 22.88], [-0.01, 5.83, 25.15], [-4.32, 3.48, 24.75], [2.91, 5.99, 48.5], [0.62, 6.76, 47.89], [-0.16, 2.1, 47.8], [-0.63, 0.57, 47.3], [0.83, 4.83, 46.38], [-5.77, 9.3, 46.51], [-1.41, 3.56, 46.21], [-8.15, 5.8, 46.72], [2.69, 7.13, 45.99], [1.85, 3.76, 45.54], [0.86, 2.56, 44.81], [-3.75, 9.89, 44.5], [2.63, 4.69, 44.32], [-6.73, 5.87, 43.99], [-0.37, 0.7, 43.76], [-0.62, 4.98, 43.47], [-1.54, 3.73, 42.8], [-4.57, 11.17, 42.14], [2.03, 6.46, 42.16], [1.86, 3.85, 41.97], [-0.55, 2.78, 41.79], [-7.16, 7.47, 41.78], [0.83, 7.09, 41.14], [-0.06, 5.81, 40.43], [-0.33, 0.76, 40.18], [1.54, 8.11, 39.95], [1.2, 2.9, 39.63], [-1.35, 4.01, 39.4], [2.78, 5.21, 39.15], [1.91, 3.92, 38.44], [-1.12, 2.0, 37.79], [-7.76, 6.65, 37.81], [0.89, 7.16, 37.61], [-5.93, 9.21, 37.44], [0.7, 4.55, 37.42], [-0.14, 1.04, 36.79], [3.39, 6.0, 36.08], [-5.71, 7.2, 35.83], [0.58, 2.06, 35.6], [-4.18, 9.33, 35.28], [2.09, 4.2, 35.05], [-2.6, 2.28, 34.8], [0.94, 7.23, 34.09], [-6.5, 8.43, 33.43], [0.1, 3.72, 33.46], [-0.08, 1.11, 33.26], [1.93, 6.28, 33.08], [-4.68, 10.98, 33.07], [-1.11, 4.35, 32.43], [-1.97, 3.06, 31.75], [2.07, 4.25, 31.61], [-0.28, 5.3, 31.3], [3.77, 6.43, 30.92], [1.29, 7.48, 30.53], [0.97, 2.42, 30.39], [0.12, 1.1, 29.68], [1.65, 5.32, 29.37], [-4.81, 10.31, 28.52], [-5.58, 7.83, 28.82], [-7.59, 6.32, 28.88], [-1.11, 1.74, 28.71], [2.46, 4.7, 27.98], [1.57, 3.33, 27.63], [-2.51, 10.07, 27.44], [2.33, 5.89, 26.74], [-1.5, 9.11, 48.5], [-3.8, 9.88, 47.89], [-4.58, 5.22, 47.8], [-5.04, 3.69, 47.3], [-3.58, 7.95, 46.38], [-1.36, 6.18, 46.51], [-5.82, 6.68, 46.21], [-3.73, 2.67, 46.72], [-1.72, 10.25, 45.99], [-2.57, 6.88, 45.54], [-3.55, 5.68, 44.81], [0.66, 6.77, 44.5], [-1.78, 7.81, 44.32], [-2.31, 2.75, 43.99], [-4.78, 3.82, 43.76], [-5.03, 8.1, 43.47], [-5.95, 6.85, 42.8], [-0.16, 8.05, 42.14], [-2.38, 9.58, 42.16], [-2.56, 6.97, 41.97], [-4.96, 5.9, 41.79], [-2.75, 4.35, 41.78], [-3.58, 10.21, 41.14], [-4.47, 8.93, 40.43], [-4.74, 3.88, 40.18], [-2.87, 11.23, 39.95], [-3.22, 6.02, 39.63], [-5.76, 7.13, 39.4], [-1.63, 8.33, 39.15], [-2.51, 7.04, 38.44], [-5.54, 5.12, 37.79], [-3.35, 3.53, 37.81], [-3.52, 10.28, 37.61], [-1.52, 6.09, 37.44], [-3.71, 7.67, 37.42], [-4.55, 4.16, 36.79], [-1.02, 9.12, 36.08], [-1.29, 4.08, 35.83], [-3.84, 5.18, 35.6], [0.23, 6.21, 35.28], [-2.32, 7.32, 35.05], [-7.01, 5.4, 34.8], [-3.47, 10.35, 34.09], [-2.09, 5.31, 33.43], [-4.32, 6.84, 33.46], [-4.49, 4.23, 33.26], [-2.49, 9.4, 33.08], [-0.27, 7.86, 33.07], [-5.52, 7.47, 32.43], [-6.49, 6.21, 31.89], [-2.31, 7.3, 31.45], [-4.8, 8.47, 31.16], [-1.34, 9.73, 30.09], [-3.45, 10.72, 30.8], [-3.82, 5.45, 30.74], [-4.42, 4.44, 29.5], [-3.22, 7.81, 28.13], [-0.94, 6.84, 29.45], [-0.61, 4.2, 29.07], [-3.2, 3.35, 29.01], [-5.02, 5.32, 28.16], [-1.69, 7.02, 27.94], [-1.75, 5.49, 27.2], [-2.72, 2.19, 26.87], [-0.76, 8.08, 27.01]], "largest_force_eV_per_A": 0.04}, "notes_on_the_results": {"warnings": ["The joined cell has rearranged, moving an atom of O in Sr₃V₂O₈ by 1.5 Å, and another search could end elsewhere."]}, "run_times": ["structure search with the learned potential PET-MAD and D3 (184 atoms): 583 s on 16 vCPUs (AMD EPYC).", "r²SCAN+rVV10 potentials and edges of a bulk crystal in our DFT code, 2 runs (2 to 13 atoms): 8 to 11 s each on 16 vCPUs (AMD EPYC).", "HSE06 band edges of a bulk crystal in our DFT code, 2 runs (2 to 13 atoms): 7 to 22 s each on 16 vCPUs (AMD EPYC).", "r²SCAN+rVV10 relaxation of a slab in our DFT code, 3 runs (54 to 184 atoms): 42 to 478 s each on 16 vCPUs (AMD EPYC, Intel Xeon).", "r²SCAN+rVV10 single point of a slab in our DFT code, 3 runs (54 to 184 atoms): 39 to 479 s each on 16 vCPUs (Intel Xeon)."]}